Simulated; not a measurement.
{"material": "Fm-3m SrF₂(110) on Ia-3 La₂O₃(110)", "family": "junctions of semiconductors and insulators", "design": {"substrate": "La2O3 Ia-3", "film": "SrF2", "fit": 1}, "method": "One abrupt interface between two stoichiometric slabs in vacuum, at 0 K, with the film strained to the substrate. Indices are on the axes of each space group's standard setting. Each crystal was relaxed beforehand in r²SCAN+rVV10 in VASP. The learned potential PET-MAD ranked its faces and endings, and with D3 chose the arrangement, and but for magnetic metals and some other magnets set the film's thinning and inner displacements and each slab's far face, which DFT holds as they are. r²SCAN+rVV10 in our DFT code (PAW, 480 eV, dipole correction) relaxed up to 6 Å on each side of the interface, and the same atoms of each slab alone, for up to three pairs of endings. The values are those of the pair with the highest work of separation less the cost of its two cuts, which is the potential's less what the bare slabs gain in DFT. Band edges are those of the unstrained bulk crystals in HSE06, plus any spin–orbit shift from r²SCAN in VASP, lined up by the atoms' potentials in each slab's middle, and followed to the interface along any field there.", "check_against_measurements": {"summary": "The valence offsets were compared with published measurements on 103 pairs, whatever face was measured, and the conduction offsets on 40, many of them derived from measured gaps. They were 0.91 and 0.93 eV off (root mean square). Half of the valence offsets were within 0.38 eV, but 19 missed by over 1 eV, and the worst by 3.9 eV. Sorted afterwards, those with a face that is said to be made neutral by a partly filled plane, or with a warning of a field, did no better than predicting no change, and those with a gap of over 6 eV were about 1.2 eV off. The work and the dipole are unchecked. About a fifth of the library was added after this comparison: most of its magnets, ordered alloys and semimetals, every crystal of over 24 atoms, and those with Pr, Nd or a noble gas.", "properties": {"valence offset": {"bar": "missed, with a mean error in a change of 0.92 eV, against a bar of 0.35 and 1.76 for predicting no change", "least_change_taken_as_resolved": "0.95 eV"}, "conduction offset": {"bar": "missed, with a mean error in a change of 0.70 eV, against a bar of 0.35 and 1.42 for predicting no change", "least_change_taken_as_resolved": "0.95 eV"}}}, "known_limit": "Our DFT code often warns that a k-mesh, which is shifted off Γ, lacks the crystal's symmetry. For 107 bulk crystals with that warning, the HSE06 gaps were within 0.1 eV of VASP's. Its effect on the slabs is untested.", "warnings": ["Only those faces of La₂O₃ that have small cells were tried, so it may have one of lower energy.", "Nothing tests how far the two crystals would react in time, or whether this interface could be grown. Other faces, endings or oxygen contents can give very different values."], "substrate": {"formula": "La2O3", "space_group": "Ia-3", "lattice_lengths_A": [11.335, 11.335, 11.335], "face": "(110)", "cells_in_the_ending": 1, "outer_planes_before_relaxing": "LaO₃, La₃O₃ at 0.4 Å, La₃O₄ at 2.2 Å, LaO₂ at 2.5 Å", "on_the_relaxed_bare_face": "each element's outermost atom lies at a depth of 0.0 Å for O and 0.1 Å for La", "hse06_gap_eV": 4.91, "r2scan_rvv10_gap_without_spin_orbit_coupling_eV": 3.78, "spin_orbit_coupling_included": true, "bare_ionisation_energy_eV": 5.17, "bare_electron_affinity_eV": 0.26}, "film": {"formula": "SrF2", "space_group": "Fm-3m", "lattice_lengths_A": [5.774, 5.774, 5.774], "face": "(110)", "cells_in_the_ending": 1, "outer_planes_before_relaxing": "SrF₂, SrF₂ at 2.0 Å", "on_the_relaxed_bare_face": "each element's outermost atom lies at a depth of 0.0 Å for F and 0.1 Å for Sr", "note": "The lattice lengths are the unstrained crystal's, and the bare levels the strained film's.", "hse06_gap_eV": 9.07, "r2scan_rvv10_gap_without_spin_orbit_coupling_eV": 7.5, "spin_orbit_coupling_included": true, "bare_ionisation_energy_eV": 8.62, "bare_electron_affinity_eV": -0.45}, "fit": "4 cells of SrF₂(110) on 1 of La₂O₃(110), with [1-11] along [1-1-1], in 90.8 Å² and 208 atoms; the film is strained by −1.8% and −1.8% in the plane and +1.7% along its normal", "values": {"valence_offset_eV": -3.32, "conduction_offset_eV": 0.84, "work_of_separation_J_per_m2": 1.58, "shortest_distance_across_A": 2.42, "interface_dipole_eV": 0.13, "alignment": "straddling (type I), with the lower conduction edge in La₂O₃ and the higher valence edge in La₂O₃"}, "standard_errors": {"valence_offset_eV": 0.01, "conduction_offset_eV": 0.01, "interface_dipole_eV": 0.05, "shortest_distance_across_A": 0.01}, "definitions": {"valence_offset_eV": "The film's valence edge less the substrate's.", "conduction_offset_eV": "The film's conduction edge less the substrate's.", "work_of_separation_J_per_m2": "The energy to part the interface into two relaxed slabs, with the film still strained.", "shortest_distance_across_A": "The shortest distance between an atom of the substrate and one of the film.", "interface_dipole_eV": "How far joining raises the film's levels against the substrate's, from where a common vacuum level puts them.", "standard_errors": "Rough allowances for tied endings, a field in a slab, charge in r²SCAN's bands or a semimetal's gap on the k-mesh. They aren't statistical, and leave out the method's own error."}, "search": ["the learned potential PET-MAD, with D3's dispersion, relaxed 32 placings of 2 pairs of endings, and has a work of separation of 1.63 J/m² for this one", "La₂O₃ ends, before relaxing and in one cell of its face, in LaO₃, La₃O₃ at 0.4 Å, La₃O₄ at 2.2 Å, LaO₂ at 2.5 Å", "SrF₂ ends, before relaxing and in one cell of its face, in SrF₂, SrF₂ at 2.0 Å"], "other_endings": ["in the same DFT with La₂O₃ ending in La₃O₄, LaO₂ at 0.4 Å, LaO₃ at 2.0 Å, La₃O₃ at 2.4 Å, which ranks 0.00 J/m² behind: valence offset −3.34 eV, conduction offset +0.82 eV, dipole +0.23 eV and work of separation 1.57 J/m², with a bare ionisation energy of 5.04 eV for La₂O₃ and Sr–O nearest across (its joined cell's furthest atom, of F, moved 0.22 Å)", "another pair of endings ties with the first, in this ranking or in the potential's alone, so its values could have come first"], "bonding": "shortest distance across 2.42 Å (Sr–O, the film's atom first); contacts within 1.17 times their covalent radii and 0.7 Å of both atoms' shortest: Sr–O 6.6 per nm² at 2.42–2.67 Å, F–La 8.8 per nm² at 2.48–2.64 Å", "structure": {"cell_A": [[9.816, 0.0, 0.0], [-3.272, 9.255, 0.0], [0.0, 0.0, 50.4]], "symbols": "La O O O La La O O O La O La O O La La O O La O La O O O La La O O O La O La O O La La O O La O La O O O La La O O O La O La O O La La O O La O La O O O La La O O O La O La O O La La O O La O La O O O La La O O O La O La O O La La O O La O Sr F F Sr F F Sr F F Sr F F Sr F F Sr F F Sr F F Sr F F Sr F F Sr F F Sr F F Sr F F Sr F F Sr F F Sr F F Sr F F Sr F F Sr F F Sr F F Sr F F Sr F F Sr F F Sr F F Sr F F Sr F F Sr F F Sr F F Sr F F Sr F F Sr F F Sr F F Sr F F Sr F F Sr F F Sr F F Sr F F", "substrate_atoms": 100, "positions_from_the_learned_potential_A": [[1.87, 5.61, 6.8], [5.87, 8.56, 6.9], [5.57, 0.93, 6.85], [4.21, 5.54, 6.98], [4.71, 3.2, 7.04], [-1.84, 7.83, 7.01], [6.94, 3.51, 7.3], [2.18, 3.46, 7.2], [-0.43, 5.98, 7.09], [7.86, 1.27, 7.2], [-0.83, 9.18, 8.52], [4.75, 7.07, 8.6], [2.24, 6.88, 8.68], [-0.58, 2.4, 8.83], [-1.57, 4.6, 8.82], [1.6, 9.25, 8.87], [7.16, 6.83, 8.92], [4.27, 2.35, 9.15], [1.77, 2.19, 9.13], [7.27, 0.12, 9.17], [-1.45, 7.96, 10.71], [7.11, 3.47, 10.74], [4.34, 5.98, 10.73], [-0.54, 5.66, 10.86], [1.82, 6.04, 10.91], [8.34, 1.43, 10.91], [2.22, 3.69, 10.98], [0.87, 8.36, 11.05], [0.89, 0.88, 11.06], [4.74, 3.62, 11.12], [4.17, 9.25, 12.59], [7.99, 4.76, 12.66], [-2.49, 7.17, 12.68], [4.06, 2.02, 12.8], [4.91, 6.94, 12.89], [1.64, 2.31, 12.89], [-0.78, 2.61, 12.98], [2.49, 6.72, 13.1], [1.82, 9.12, 13.12], [5.65, 4.64, 13.19], [8.37, 1.02, 14.67], [2.38, 3.73, 14.74], [-0.9, 5.52, 14.75], [1.04, 0.95, 14.83], [-1.82, 7.83, 14.9], [4.72, 3.21, 14.9], [0.55, 8.24, 14.96], [5.5, 7.94, 15.04], [5.99, 1.17, 15.05], [1.45, 5.92, 15.12], [5.76, 4.56, 16.6], [1.45, 2.45, 16.67], [8.77, 2.27, 16.69], [2.72, 7.07, 16.81], [4.91, 0.0, 16.9], [-1.64, 4.63, 16.9], [3.82, 2.18, 16.99], [-2.23, 6.98, 17.11], [5.09, 6.81, 17.13], [0.78, 4.7, 17.2], [5.09, 3.34, 18.67], [0.55, 8.09, 18.75], [1.04, 1.32, 18.76], [5.99, 1.01, 18.84], [8.37, 1.42, 18.9], [1.82, 6.05, 18.9], [5.5, 8.3, 18.97], [7.44, 3.73, 19.05], [4.17, 5.53, 19.06], [-1.82, 8.23, 19.13], [0.9, 4.63, 20.56], [4.7, 0.13, 20.69], [4.03, 2.54, 20.63], [7.34, 6.64, 20.79], [1.63, 2.33, 20.88], [4.92, 6.94, 20.93], [2.5, 7.26, 20.98], [9.03, 2.09, 21.07], [-1.43, 4.51, 21.1], [2.36, 0.01, 21.21], [1.85, 5.71, 22.71], [5.67, 8.33, 22.75], [5.59, 0.9, 22.75], [4.31, 5.61, 22.83], [4.72, 3.23, 22.86], [-1.82, 7.82, 22.96], [7.1, 3.63, 22.94], [2.2, 3.33, 22.99], [-0.53, 5.76, 23.04], [7.98, 1.26, 23.1], [-0.85, 9.18, 24.66], [4.74, 7.11, 24.75], [2.22, 6.86, 24.73], [-0.55, 2.42, 24.76], [-1.61, 4.59, 24.78], [4.92, 0.03, 24.93], [7.07, 6.61, 24.86], [4.23, 2.4, 24.96], [1.8, 2.13, 24.96], [7.27, 0.03, 24.99], [4.91, 3.46, 43.46], [4.06, 5.73, 43.59], [5.76, 8.14, 43.6], [4.91, 6.93, 41.59], [-2.44, 6.95, 41.51], [5.72, 4.61, 41.51], [4.91, 3.46, 39.44], [4.11, 5.8, 39.47], [5.72, 8.07, 39.47], [4.91, 6.93, 37.38], [-2.44, 6.95, 37.38], [5.72, 4.61, 37.38], [4.91, 3.46, 35.31], [4.1, 5.79, 35.31], [5.72, 8.08, 35.31], [4.91, 6.93, 33.23], [-2.44, 6.95, 33.23], [5.72, 4.61, 33.23], [4.91, 3.48, 31.2], [4.11, 5.81, 31.13], [5.74, 8.07, 31.12], [4.96, 6.96, 29.08], [-2.4, 6.92, 28.99], [5.72, 4.6, 29.07], [4.83, 3.39, 27.11], [4.19, 5.74, 26.84], [5.68, 8.08, 26.98], [8.18, 1.15, 43.46], [7.34, 3.42, 43.59], [-0.78, 5.82, 43.6], [-1.63, 4.62, 41.59], [0.83, 4.64, 41.51], [8.99, 2.29, 41.51], [8.18, 1.15, 39.44], [7.38, 3.48, 39.47], [-0.83, 5.76, 39.47], [-1.63, 4.62, 37.38], [0.83, 4.64, 37.38], [8.99, 2.29, 37.38], [8.18, 1.15, 35.31], [7.38, 3.48, 35.31], [-0.83, 5.76, 35.31], [-1.63, 4.62, 33.23], [0.83, 4.64, 33.23], [8.99, 2.29, 33.23], [8.17, 1.15, 31.17], [7.38, 3.49, 31.12], [-0.83, 5.76, 31.12], [-1.62, 4.62, 29.07], [0.85, 4.67, 29.05], [8.96, 2.32, 29.03], [8.19, 1.17, 26.94], [7.25, 3.54, 26.85], [-0.67, 5.65, 26.84], [1.64, 5.78, 43.46], [0.79, 8.05, 43.59], [5.76, 1.2, 43.6], [1.64, 9.25, 41.59], [7.38, 0.01, 41.51], [2.45, 6.92, 41.51], [1.64, 5.78, 39.44], [0.84, 8.11, 39.47], [5.72, 1.13, 39.47], [1.64, 9.25, 37.38], [7.38, 0.01, 37.38], [2.45, 6.92, 37.38], [1.64, 5.78, 35.31], [0.83, 8.11, 35.31], [5.72, 1.14, 35.31], [1.64, 9.25, 33.23], [7.38, 0.01, 33.23], [2.45, 6.92, 33.23], [1.64, 5.77, 31.18], [0.84, 8.09, 31.15], [5.71, 1.15, 31.15], [1.62, 9.25, 29.14], [7.38, 0.02, 29.07], [2.5, 6.94, 29.05], [1.73, 5.91, 27.03], [0.79, 8.15, 27.04], [5.69, 1.11, 27.09], [-1.63, 8.09, 43.46], [0.79, 1.11, 43.59], [2.49, 3.51, 43.6], [1.64, 2.31, 41.59], [4.11, 2.32, 41.51], [-0.82, 9.23, 41.51], [-1.63, 8.09, 39.44], [0.84, 1.17, 39.47], [2.45, 3.45, 39.47], [1.64, 2.31, 37.38], [4.1, 2.32, 37.38], [-0.83, 9.23, 37.38], [-1.63, 8.09, 35.31], [0.83, 1.17, 35.31], [2.45, 3.45, 35.31], [1.64, 2.31, 33.23], [4.1, 2.32, 33.23], [-0.83, 9.23, 33.23], [-1.63, 8.09, 31.16], [0.81, 1.16, 31.14], [2.44, 3.45, 31.14], [1.59, 2.29, 29.12], [4.04, 2.33, 29.11], [-0.84, 9.22, 29.06], [-1.69, 7.99, 26.85], [0.87, 1.1, 27.04], [2.32, 3.52, 26.94]], "relaxed_positions_A": [[1.87, 5.61, 6.8], [5.87, 8.56, 6.9], [5.57, 0.93, 6.85], [4.21, 5.54, 6.98], [4.71, 3.2, 7.04], [-1.84, 7.83, 7.01], [6.94, 3.51, 7.3], [2.18, 3.46, 7.2], [-0.43, 5.98, 7.09], [7.86, 1.27, 7.2], [-0.83, 9.18, 8.52], [4.75, 7.07, 8.6], [2.24, 6.88, 8.68], [-0.58, 2.4, 8.83], [-1.57, 4.6, 8.82], [1.6, 9.25, 8.87], [7.16, 6.83, 8.92], [4.27, 2.35, 9.15], [1.77, 2.19, 9.13], [7.27, 0.12, 9.17], [-1.45, 7.96, 10.71], [7.11, 3.47, 10.74], [4.34, 5.98, 10.73], [-0.54, 5.66, 10.86], [1.82, 6.04, 10.91], [8.34, 1.43, 10.91], [2.22, 3.69, 10.98], [0.87, 8.36, 11.05], [0.89, 0.88, 11.06], [4.74, 3.62, 11.12], [4.17, 9.25, 12.59], [7.99, 4.76, 12.66], [-2.49, 7.17, 12.68], [4.06, 2.02, 12.8], [4.91, 6.94, 12.89], [1.64, 2.31, 12.89], [-0.78, 2.61, 12.98], [2.49, 6.72, 13.1], [1.82, 9.12, 13.12], [5.65, 4.64, 13.19], [8.37, 1.02, 14.67], [2.38, 3.73, 14.74], [-0.9, 5.52, 14.75], [1.04, 0.95, 14.83], [-1.82, 7.83, 14.9], [4.72, 3.21, 14.9], [0.55, 8.24, 14.96], [5.5, 7.94, 15.04], [5.99, 1.17, 15.05], [1.45, 5.92, 15.12], [5.76, 4.56, 16.6], [1.45, 2.45, 16.67], [8.77, 2.27, 16.69], [2.72, 7.07, 16.81], [4.91, 0.0, 16.9], [-1.64, 4.63, 16.9], [3.82, 2.18, 16.99], [-2.23, 6.98, 17.11], [5.09, 6.81, 17.13], [0.78, 4.7, 17.2], [5.09, 3.34, 18.67], [0.55, 8.09, 18.75], [1.04, 1.32, 18.76], [5.99, 1.01, 18.84], [8.37, 1.42, 18.9], [1.82, 6.05, 18.9], [5.5, 8.3, 18.97], [7.44, 3.73, 19.05], [4.17, 5.53, 19.06], [-1.82, 8.23, 19.13], [0.89, 4.64, 20.6], [4.71, 0.13, 20.68], [4.04, 2.54, 20.67], [7.34, 6.64, 20.82], [1.63, 2.33, 20.88], [4.92, 6.94, 20.92], [2.5, 7.25, 21.0], [9.03, 2.09, 21.1], [-1.43, 4.5, 21.11], [2.36, 0.01, 21.23], [1.85, 5.7, 22.72], [5.67, 8.33, 22.79], [5.59, 0.89, 22.78], [4.31, 5.6, 22.86], [4.71, 3.22, 22.88], [-1.82, 7.81, 22.96], [7.1, 3.61, 22.99], [2.19, 3.32, 23.03], [-0.53, 5.76, 23.09], [7.97, 1.26, 23.12], [-0.86, 9.19, 24.69], [4.74, 7.11, 24.76], [2.23, 6.88, 24.76], [-0.57, 2.42, 24.82], [-1.62, 4.6, 24.81], [4.93, 0.03, 24.96], [7.07, 6.62, 24.91], [4.21, 2.39, 25.01], [1.8, 2.13, 25.0], [7.26, 0.04, 25.03], [4.91, 3.47, 43.46], [4.06, 5.74, 43.59], [5.76, 8.14, 43.6], [4.91, 6.94, 41.59], [-2.44, 6.96, 41.51], [5.72, 4.61, 41.5], [4.91, 3.47, 39.43], [4.11, 5.8, 39.46], [5.72, 8.08, 39.47], [4.91, 6.94, 37.38], [-2.44, 6.96, 37.38], [5.72, 4.61, 37.38], [4.91, 3.47, 35.3], [4.1, 5.8, 35.3], [5.72, 8.08, 35.3], [4.91, 6.94, 33.23], [-2.44, 6.96, 33.23], [5.72, 4.61, 33.23], [4.91, 3.49, 31.18], [4.11, 5.81, 31.15], [5.73, 8.07, 31.14], [4.96, 6.97, 29.06], [-2.4, 6.93, 29.01], [5.72, 4.61, 29.11], [4.83, 3.4, 27.12], [4.2, 5.75, 26.89], [5.68, 8.1, 27.02], [8.18, 1.16, 43.46], [7.34, 3.43, 43.59], [-0.78, 5.83, 43.6], [-1.63, 4.63, 41.59], [0.83, 4.64, 41.51], [8.99, 2.3, 41.5], [8.18, 1.16, 39.43], [7.38, 3.49, 39.46], [-0.83, 5.77, 39.47], [-1.63, 4.63, 37.38], [0.83, 4.64, 37.38], [8.99, 2.3, 37.38], [8.18, 1.16, 35.3], [7.38, 3.49, 35.3], [-0.83, 5.77, 35.3], [-1.63, 4.63, 33.23], [0.83, 4.64, 33.23], [8.99, 2.3, 33.23], [8.17, 1.16, 31.15], [7.38, 3.49, 31.14], [-0.83, 5.76, 31.14], [-1.62, 4.63, 29.06], [0.85, 4.67, 29.09], [8.97, 2.33, 29.06], [8.2, 1.18, 26.94], [7.25, 3.56, 26.91], [-0.66, 5.65, 26.89], [1.64, 5.78, 43.46], [0.79, 8.05, 43.59], [5.76, 1.2, 43.6], [1.64, 9.25, 41.59], [7.38, 0.02, 41.51], [2.45, 6.93, 41.5], [1.64, 5.78, 39.43], [0.84, 8.12, 39.46], [5.72, 1.14, 39.47], [1.64, 9.25, 37.38], [7.38, 0.02, 37.38], [2.45, 6.93, 37.38], [1.64, 5.78, 35.3], [0.83, 8.11, 35.3], [5.72, 1.14, 35.3], [1.64, 9.25, 33.23], [7.38, 0.02, 33.23], [2.45, 6.93, 33.23], [1.64, 5.78, 31.16], [0.84, 8.09, 31.18], [5.71, 1.16, 31.17], [1.62, 9.25, 29.14], [7.38, 0.02, 29.11], [2.5, 6.94, 29.08], [1.74, 5.93, 27.02], [0.78, 8.15, 27.08], [5.7, 1.13, 27.14], [-1.63, 8.1, 43.46], [0.79, 1.11, 43.59], [2.49, 3.52, 43.6], [1.64, 2.31, 41.59], [4.1, 2.33, 41.51], [-0.82, 9.24, 41.5], [-1.63, 8.1, 39.43], [0.84, 1.18, 39.46], [2.45, 3.45, 39.47], [1.64, 2.31, 37.38], [4.1, 2.33, 37.38], [-0.83, 9.24, 37.38], [-1.63, 8.1, 35.3], [0.83, 1.17, 35.3], [2.45, 3.46, 35.3], [1.64, 2.31, 33.23], [4.1, 2.33, 33.23], [-0.83, 9.24, 33.23], [-1.63, 8.09, 31.14], [0.81, 1.17, 31.17], [2.44, 3.46, 31.17], [1.6, 2.3, 29.12], [4.04, 2.34, 29.13], [-0.83, 9.23, 29.11], [-1.69, 7.98, 26.83], [0.88, 1.09, 27.09], [2.31, 3.53, 26.98]], "largest_force_eV_per_A": 0.038}, "run_times": ["structure search with the learned potential PET-MAD and D3 (208 atoms): 317 s on 16 vCPUs (Intel Xeon).", "r²SCAN+rVV10 potentials and edges of a bulk crystal in our DFT code, 2 runs (3 to 40 atoms): 8 to 14 s each on 16 vCPUs (AMD EPYC, Intel Xeon).", "HSE06 band edges of a bulk crystal in our DFT code (40 atoms): 18 s on 60 vCPUs (AMD EPYC).", "HSE06 band edges of a bulk crystal in our DFT code (3 atoms): 9 s on 16 vCPUs (Intel Xeon).", "r²SCAN+rVV10 relaxation of a slab in our DFT code, 5 runs (100 to 208 atoms): 42 to 535 s each on 16 vCPUs (AMD EPYC).", "r²SCAN+rVV10 single point of a slab in our DFT code, 5 runs (100 to 208 atoms): 38 to 235 s each on 16 vCPUs (AMD EPYC)."]}